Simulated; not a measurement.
{"property": "nucleation of a metal on a surface: a small cluster, flat against heaped", "metal": "Al", "atoms": 5, "substrate": "monolayer MoSe₂", "series": ["Al clusters on monolayer MoSe₂, by the number of atoms", "Clusters of 5 atoms on monolayer MoSe₂, by the metal", "Clusters of 5 Al atoms, by the substrate"], "slab": "It's one free-standing layer. Its cell has 48 atoms.", "method": "Plane-wave PAW DFT, with a dipole correction, a 2×2 k-mesh and 0.03 eV of Gaussian smearing, from which the energies are extrapolated to none. r²SCAN+rVV10 (cutoff 450 eV) chose the structures. PBEsol (420 eV) and rev-vdW-DF2 (420 eV) relaxed those again wherever they give a value, with no wider search. Each of these has its own lattice constant. In the DFT code each final energy had a search for lower electronic states with collinear spins, which doesn't try every magnetic order. There is no spin–orbit, zero-point or thermal term, and no vibrations were calculated. The free atom is in each method's lowest state, which needn't be the real atom's.", "search": "The learned potentials PET-MAD-S v1.6.0 and PET-OMat-S v1.0.0 (with D3) and a third one relaxed 470 random, grown and altered starts, and any that split or came within 4.3 Å of its periodic image was dropped. r²SCAN+rVV10 at 450 eV on a 1×1 k-mesh shifted off Γ began to relax 20 of their low structures, and went on with 8, of which 3 had the full settings. A potential also chose some of the relaxations' steps, but every structure here ends on DFT's own forces (at most 0.06 eV/Å, or 0.08 in the other relaxed methods).", "definitions": "A cluster is heaped if an atom sits on top of others, or stands over 1.2 Å above one and clearly further from the slab, so an upright one counts. Any other is called flat, and can be tilted, puckered or even three-dimensional. Either may be a saddle. One under which a bond of the slab has parted counts apart, as reacted. Reactions, alloying and defects weren't searched for. But for their difference, the energies are of the lower of flat and heaped, and a positive binding is a gain.", "known_errors": "This method missed our own marks against measurements. In r²SCAN+rVV10, dimers' binding on metals had a median error of 47% (0.09 eV; always guessing the measured median gives 34%), too strong in 6 of 14, with the right sign in 10 of 11 changes over 0.1 eV. Lone atoms' binding, nearly all on metals, had a median error of 26% (0.53 eV; always guessing the measured median gives 15%), too strong in 21 of 26, with the right sign in 48 of 62 changes over 0.1 eV. Whether the flat cluster of six is the lower gave the observed wetting in 50 of 59 pairs, and wrongly said 'wets' in 9 and 'does not wet' in 0, while guessing that metals alone are wetted gets 50. No nitride, silica or passivated face was among these. A search of twice the effort from another seed, on 25 random pairs of this sort, ended over 0.1 eV lower for 8 of 129 structures and as much higher for 1 (by at most 1.2 eV, or 11% of that one's binding against free atoms). It found 6 forms that the first hadn't, and missed 3. With a denser mesh (and a metal one layer thicker) or a wider sheet, the binding per atom of 12 clusters of four against free atoms moved by at most 0.09 eV (2%). Heaped less flat moved by at most 0.11 eV (10% of its mean size), but for one case whose new search missed the lowest heap, by 2.0 eV.", "energies_eV": {"heaped less flat, for the whole cluster (positive if flat is lower)": {"r²SCAN+rVV10": -0.03, "PBEsol": -0.29, "rev-vdW-DF2": -0.09}, "binding per atom, against lone adatoms": {"r²SCAN+rVV10": 0.79, "PBEsol": 0.78, "rev-vdW-DF2": 0.68}, "binding of the last atom, against a lone adatom": {"r²SCAN+rVV10": 1.06, "PBEsol": 1.08, "rev-vdW-DF2": 0.81}, "energy per atom over the bulk metal": {"r²SCAN+rVV10": 1.56, "PBEsol": 1.48, "rev-vdW-DF2": 1.3}, "binding per atom, against free atoms": {"r²SCAN+rVV10": 2.18, "PBEsol": 2.33, "rev-vdW-DF2": 2.04}, "binding against two clusters, of 3 and 2 atoms": {"r²SCAN+rVV10": 2.19, "PBEsol": 2.2, "rev-vdW-DF2": 1.9}}, "agreement_on_the_sign": {"heaped less flat, for the whole cluster (positive if flat is lower)": "too close to tell, as a value is within 0.05 eV of zero", "binding per atom, against lone adatoms": "all 3 methods agree"}, "structures_in_r²SCAN+rVV10": {"surface_cell_ang": [[13.22, 0.0], [6.61, 11.44]], "flat": {"shape": "planar", "raised_atoms": 0, "distances_between_neighbours_ang": [2.58, 2.61, 2.63, 2.68, 2.72, 2.72, 2.81], "each_atom's_nearest_in_the_slab_ang": ["Se 2.50", "Se 2.58", "Se 2.64", "Se 2.80", "Se 2.80"], "heights_over_the_clean_slab's_highest_atom_but_H_ang": [2.42, 2.53, 2.6, 2.68, 2.75], "largest_move_of_a_slab_atom_but_H_ang": 0.08, "bader_charge_e": 1.3, "atoms'_Hirshfeld_moments_muB": [0.0, 0.0, 0.0, 0.4, -0.1], "moment_of_the_cell_muB": 1.0, "highest_filled_and_lowest_empty_level_on_the_mesh_from_the_vacuum_eV": [-4.33, -4.14], "binding_within_the_cluster_lifted_off_and_frozen_eV": 9.06, "binding_of_that_frozen_cluster_to_the_slab_eV": 1.81, "distance_to_its_periodic_image_ang": 7.9, "atoms_from_its_middle_ang": ["Al -0.91 0.51 -0.18", "Al 1.80 0.43 -0.07", "Al 0.58 -1.86 0.00", "Al -2.01 -1.87 0.09", "Al 0.54 2.79 0.16"], "nearest_slab_atoms_ang": ["Se -1.12 0.50 -2.67", "Se 2.18 0.47 -2.62", "Se 0.55 -2.35 -2.60", "Se 0.53 3.30 -2.59", "Se -2.74 -2.36 -2.58"]}, "heaped": {"shape": "three-dimensional", "raised_atoms": 1, "distances_between_neighbours_ang": [2.58, 2.59, 2.69, 2.71, 2.72, 2.72, 2.73, 2.87], "each_atom's_nearest_in_the_slab_ang": ["Se 2.86, Se 3.03", "Se 2.64", "Se 2.64", "Se 4.51", "Se 2.76, Se 3.09"], "heights_over_the_clean_slab's_highest_atom_but_H_ang": [2.4, 2.61, 2.6, 4.28, 2.38], "largest_move_of_a_slab_atom_but_H_ang": 0.04, "bader_charge_e": 1.15, "atoms'_Hirshfeld_moments_muB": [0.0, 0.1, 0.1, 0.1, 0.0], "moment_of_the_cell_muB": 1.0, "highest_filled_and_lowest_empty_level_on_the_mesh_from_the_vacuum_eV": [-4.36, -4.09], "binding_within_the_cluster_lifted_off_and_frozen_eV": 9.07, "binding_of_that_frozen_cluster_to_the_slab_eV": 1.83, "distance_to_its_periodic_image_ang": 9.5, "atoms_from_its_middle_ang": ["Al 0.36 1.90 -0.45", "Al -0.52 -1.89 -0.25", "Al -1.90 0.42 -0.26", "Al 0.23 0.12 1.43", "Al 1.84 -0.56 -0.47"], "nearest_slab_atoms_ang": ["Se -1.76 0.83 -2.86", "Se -0.13 -2.00 -2.86", "Se 1.52 0.84 -2.84", "Se -0.10 3.71 -2.84", "Se 3.19 -2.00 -2.84"]}}, "lone_adatom": {"binding_against_the_free_atom_eV": {"r²SCAN+rVV10": 1.39, "PBEsol": 1.55, "rev-vdW-DF2": 1.36}, "in_r²SCAN+rVV10": {"each_atom's_nearest_in_the_slab_ang": ["Se 2.60, Se 2.68, Se 2.69"], "heights_over_the_clean_slab's_highest_atom_but_H_ang": [1.8], "largest_move_of_a_slab_atom_but_H_ang": 0.13, "bader_charge_e": 0.93, "atoms'_Hirshfeld_moments_muB": [0.0], "moment_of_the_cell_muB": 1.0, "highest_filled_and_lowest_empty_level_on_the_mesh_from_the_vacuum_eV": [-3.98, -3.74]}}, "free_atom's_unpaired_electrons": {"r²SCAN+rVV10": 1.0, "PBEsol": 1.0, "rev-vdW-DF2": 1.0, "HSE06+D3(BJ)": 1.0}, "bulk_metal_cohesive_energy_eV": {"r²SCAN+rVV10": 3.74, "PBEsol": 3.81, "rev-vdW-DF2": 3.35}, "clean_slab_in_r²SCAN+rVV10": {"band_edges_from_the_vacuum_on_a_3x3_mesh_through_Gamma_eV": [-5.58, -4.01]}, "other_runs": "Those of the lone adatom, the clean slab and the other references are in this pair's record of two atoms, and each smaller cluster's in its own.", "run_times": ["relaxations with a learned potential, and not DFT, 5 runs (53 atoms): 1 to 13 s each on one shared H100.", "search for a cluster's structures on the learned potential PET-MAD-S v1.6.0 (53 atoms): 296 s on 8 vCPUs (AMD EPYC).", "search for a cluster's structures on the learned potential PET-OMat-S v1.0.0 (53 atoms): 236 s on 8 vCPUs (AMD EPYC).", "r²SCAN+rVV10 points of a first look at a cluster, in the DFT code, 9 runs (53 atoms): 122 to 498 s each on 8 vCPUs (AMD EPYC, AMD EPYC 9755, Intel Xeon).", "r²SCAN+rVV10 points of a first look at a cluster (first steps chosen on PET-OMat-S v1.0.0, corrected to them), in the DFT code, 4 runs (53 atoms): 104 to 215 s each on 8 vCPUs (AMD EPYC, AMD EPYC 9755).", "r²SCAN+rVV10 points of a first look at a cluster (first steps chosen on PET-MAD-S v1.6.0, corrected to them), in the DFT code, 7 runs (53 atoms): 139 to 1,006 s each on 8 vCPUs (AMD EPYC, AMD EPYC 9755, Intel Xeon).", "r²SCAN+rVV10 points that relax a cluster (first steps chosen on PET-MAD-S v1.6.0, corrected to them), in the DFT code, 2 runs (53 atoms): 260 to 526 s each on 8 vCPUs (AMD EPYC, Intel Xeon).", "r²SCAN+rVV10 points that relax a cluster, in the DFT code, 4 runs (53 atoms): 207 to 717 s each on 8 vCPUs (AMD EPYC, Intel Xeon).", "r²SCAN+rVV10 points that relax a cluster (first steps chosen on PET-OMat-S v1.0.0, corrected to them), in the DFT code, 2 runs (53 atoms): 492 to 1,084 s each on 8 vCPUs (AMD EPYC, Intel Xeon).", "r²SCAN+rVV10 points that relax a cluster, with the search for lower states (first steps chosen on PET-OMat-S v1.0.0, corrected to them), in the DFT code, 2 runs (53 atoms): 636 to 682 s each on 16 vCPUs (AMD EPYC, Intel Xeon).", "r²SCAN+rVV10 points that relax a cluster, with the search for lower states, in the DFT code (53 atoms): 734 s on 16 vCPUs (Intel Xeon).", "PBEsol points that relax a cluster, with the search for lower states (first steps chosen on PET-OMat-S v1.0.0, corrected to them), in the DFT code, 2 runs (53 atoms): 380 to 398 s each on 16 vCPUs (AMD EPYC, Intel Xeon).", "rev-vdW-DF2 points that relax a cluster, with the search for lower states (first steps chosen on PET-OMat-S v1.0.0, corrected to them), in the DFT code, 2 runs (53 atoms): 411 to 643 s each on 16 vCPUs (AMD EPYC, Intel Xeon).", "r²SCAN+rVV10 single points of a cluster lifted off its slab, with the search for lower states, in the DFT code, 2 runs (5 atoms): 106 to 137 s each on 8 vCPUs (Intel Xeon)."]}